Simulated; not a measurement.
{"property": "wetting of a surface by a metal: the energies of its first pseudomorphic layers", "metal": "W", "substrate": "Zr(0001)", "series": ["Whole layers on Zr(0001), by the metal", "Whole layers of W, by the substrate"], "slab": "The slab was cut from the bulk crystal, and its lowest 2 atoms are held. Its cell has 8 atoms.", "method": "Plane-wave PAW DFT, with a dipole correction, a 15×15 k-mesh and 0.15 eV of Gaussian smearing, from which the energies are extrapolated to none. r²SCAN+rVV10 (cutoff 450 eV) chose the structures. PBEsol (420 eV), rev-vdW-DF2 (420 eV) and RPBE (420 eV) relaxed those again wherever they give a value, with no wider search. Each of these has its own lattice constant, with r²SCAN+rVV10's c/a. In the DFT code each final energy had a search for lower electronic states with collinear spins, which doesn't try every magnetic order. There is no spin–orbit, zero-point or thermal term, and no vibrations were calculated. The free atom is in each method's lowest state, which needn't be the real atom's.", "search": "Each layer has one atom in the face's smallest cell. It was relaxed from each deep hollow of the best stack so far. Each method then relaxed the best again from a shifted start with no symmetry, while the other places may be saddles. The buried layer began as the first, with its atom and the substrate's top one swapped. The face's smallest cell allows nothing with a longer period, such as a slightly denser or looser layer, a dislocation, a ripple, or an alloy or antiferromagnetic order within a layer, any of which could lie lower. The clean face is unreconstructed too, which favours wetting where the real one reconstructs.", "definitions": "A layer's energy is the best stack's with it less the best without it, for each atom, over the unstrained bulk metal. If the first is negative, a whole layer is lower than large islands on this bare surface, so the metal wets it in equilibrium. If it's positive, this pseudomorphic layer alone doesn't wet.", "known_errors": "This method missed our own mark against measurements. In r²SCAN+rVV10 the first layer's sign gave the observed growth in 29 of 35 pairs, and wrongly said 'wets' in 1 and 'does not wet' in 5, while guessing that metals alone are wetted gets 29. Most of the latter misses are cobalt's. Real growth needn't be in equilibrium, and no nitride or carbide was among those pairs. On twelve of their own faces, metals' layers, which should be zero, were within 0.04 eV of it (about 1% of their cohesive energies). The smallest cell can hold a layer that isn't stable. Growing a stack layer by layer can miss a lower one. ", "doubts": ["Some of these results are doubtful; see the notes after them."], "layers'_energies_over_the_bulk_metal_eV": {"layer 1": {"r²SCAN+rVV10": 1.98, "PBEsol": 1.69, "rev-vdW-DF2": 1.62, "RPBE": 1.65}, "layer 2": {"r²SCAN+rVV10": 0.22, "PBEsol": 0.24, "rev-vdW-DF2": 0.22, "RPBE": 0.19}, "layer 3": {"r²SCAN+rVV10": 1.11, "PBEsol": 1.0, "rev-vdW-DF2": 1.0, "RPBE": 1.02}}, "agreement_on_the_sign": {"layer 1": "all 4 methods agree", "layer 2": "all 4 methods agree", "layer 3": "all 4 methods agree"}, "first_layer's_change_of_the_surface_energy_J_per_m2": {"r²SCAN+rVV10": 3.51, "PBEsol": 3.08, "rev-vdW-DF2": 2.91, "RPBE": 2.87}, "first_layer's_binding_against_free_atoms_eV": {"r²SCAN+rVV10": 6.37, "PBEsol": 7.45, "rev-vdW-DF2": 7.11, "RPBE": 6.01}, "first_layer_buried_under_the_substrate's_top_layer_over_lying_on_it_eV": {"r²SCAN+rVV10": -1.16, "PBEsol": -1.03, "rev-vdW-DF2": -0.98, "RPBE": -0.94}, "free_atom's_unpaired_electrons": {"r²SCAN+rVV10": 6.0, "PBEsol": 6.0, "rev-vdW-DF2": 6.0, "RPBE": 6.0}, "bulk_metal_cohesive_energy_eV": {"r²SCAN+rVV10": 8.35, "PBEsol": 9.14, "rev-vdW-DF2": 8.73, "RPBE": 7.65}, "in_r²SCAN+rVV10": {"surface_cell_ang": [[3.234, 0.0], [1.617, 2.8]], "bulk_metal": "bcc, with a = 3.162 Å", "principal_strains_of_the_layers_percent": {"against its own bcc (110)": [25.3, 2.3], "against fcc (111) at the same volume per atom": [14.8, 14.8]}, "clean_slab": {"work_function_eV": 4.08}, "with 1 layer": {"neighbours_beneath_from_the_first_layer_up": ["2 Zr at 2.64 Å"], "top_layer's_other_places_over_this_one_eV": {"3 Zr at 2.74 Å": 0.15}, "Hirshfeld_moments_from_the_first_layer_up_muB": [0.01], "top_layer's_d_band_centre_within_-10_to_8_eV_of_the_Fermi_level_eV": 0.65, "work_function_eV": 4.76, "atoms_ang": ["Zr 0.000 0.000 2.000", "Zr 3.234 1.867 4.569", "Zr 0.001 0.000 7.173", "Zr 3.238 1.869 9.739", "Zr 0.001 0.000 12.303", "Zr 3.232 1.865 14.884", "Zr 0.028 0.015 17.405", "Zr 3.010 1.736 20.097", "W 5.427 3.131 22.188"]}, "with 2 layers": {"neighbours_beneath_from_the_first_layer_up": ["3 Zr at 3.02 Å", "3 W at 2.52 Å, and straight above Zr at a depth of 6.61 Å"], "top_layer's_other_places_over_this_one_eV": {"3 W at 2.52 Å": 0.02, "3 W at 2.50 Å, and straight above Zr at a depth of 4.08 Å": 0.06}, "Hirshfeld_moments_from_the_first_layer_up_muB": [0.0, 0.0], "top_layer's_d_band_centre_within_-10_to_8_eV_of_the_Fermi_level_eV": 0.19, "work_function_eV": 4.26, "atoms_ang": ["Zr 0.000 0.000 2.000", "Zr 3.234 1.867 4.569", "Zr 0.000 0.000 7.167", "Zr 3.234 1.867 9.742", "Zr 0.001 0.000 12.303", "Zr 3.235 1.868 14.862", "Zr -0.002 -0.002 17.455", "Zr 3.232 1.866 19.997", "W 6.464 3.732 22.367", "W 9.698 5.599 24.060"]}, "with 3 layers": {"neighbours_beneath_from_the_first_layer_up": ["3 Zr at 2.85 Å", "2 W at 2.71 Å and 1 W at 2.72 Å, and straight above Zr at a depth of 6.75 Å", "3 W at 2.54 Å, and straight above W at a depth of 3.69 Å"], "top_layer's_other_places_over_this_one_eV": {"3 W at 2.56 Å, and straight above Zr at a depth of 5.93 Å": 0.03}, "Hirshfeld_moments_from_the_first_layer_up_muB": [0.0, 0.0, 0.0], "top_layer's_d_band_centre_within_-10_to_8_eV_of_the_Fermi_level_eV": 0.18, "work_function_eV": 4.18, "atoms_ang": ["Zr 0.000 0.000 2.000", "Zr 3.234 1.867 4.569", "Zr 0.002 0.001 7.169", "Zr 3.238 1.868 9.740", "Zr 0.004 0.002 12.305", "Zr 3.238 1.869 14.867", "Zr 0.009 0.005 17.440", "Zr 3.242 1.872 20.070", "W 6.473 3.736 22.223", "W 9.706 5.603 24.194", "W 11.323 6.536 25.913"]}, "with the buried layer": {"top_atoms_ang": ["Zr 3.247 1.863 14.850", "Zr -0.088 0.054 17.480", "W 3.916 1.476 19.659", "Zr 4.740 2.868 21.764"]}}, "notes_on_the_results": {"doubts": ["The clean slab is magnetic in r²SCAN+rVV10 and RPBE, which may be an artefact, and the energies there include whatever of that magnetism the metal quenches.", "With the stack of 3, a layer moved from r²SCAN+rVV10's structure by 0.8 Å in PBEsol, so that energy is of another structure, which also affects any that is counted from it.", "Under the stack of 1 an atom of the substrate moved by 0.4 Å in PBEsol, so the energy there includes a change of the substrate itself."]}, "run_times": ["r²SCAN+rVV10 relaxation of a bulk metal in the DFT code, 2 runs (1 to 2 atoms): 9 to 15 s each on 8 vCPUs (AMD EPYC).", "r²SCAN+rVV10 relaxation of a clean slab (8 atoms): 281 s on 16 vCPUs (AMD EPYC).", "r²SCAN+rVV10 relaxation of whole layers, with the search for lower states, in the DFT code, 16 runs (9 to 11 atoms): 696 to 1,180 s each on 8 vCPUs (AMD EPYC).", "r²SCAN+rVV10 relaxation of whole layers from a shifted start, with no symmetry, in the DFT code, 4 runs (9 to 11 atoms): 266 to 511 s each on 8 vCPUs (AMD EPYC).", "PBEsol relaxation of a bulk metal in the DFT code, 2 runs (1 to 2 atoms): 8 to 10 s each on 8 vCPUs (AMD EPYC).", "PBEsol relaxation of a clean slab (8 atoms): 15 s on 16 vCPUs (AMD EPYC).", "PBEsol relaxation of whole layers, with the search for lower states, in the DFT code, 6 runs (9 to 11 atoms): 169 to 795 s each on 8 vCPUs (AMD EPYC).", "PBEsol relaxation of whole layers from a shifted start, with no symmetry, in the DFT code, 5 runs (9 to 11 atoms): 62 to 226 s each on 8 vCPUs (AMD EPYC).", "rev-vdW-DF2 relaxation of a bulk metal in the DFT code, 2 runs (1 to 2 atoms): 12 to 14 s each on 8 vCPUs (AMD EPYC).", "rev-vdW-DF2 relaxation of a clean slab (8 atoms): 19 s on 16 vCPUs (AMD EPYC).", "rev-vdW-DF2 relaxation of whole layers, with the search for lower states, in the DFT code, 5 runs (9 to 11 atoms): 226 to 549 s each on 8 vCPUs (AMD EPYC).", "rev-vdW-DF2 relaxation of whole layers from a shifted start, with no symmetry, in the DFT code, 5 runs (9 to 11 atoms): 109 to 181 s each on 8 vCPUs (AMD EPYC).", "RPBE relaxation of a bulk metal in the DFT code, 2 runs (1 to 2 atoms): 7 to 9 s each on 8 vCPUs (AMD EPYC).", "RPBE relaxation of a clean slab (8 atoms): 21 s on 16 vCPUs (AMD EPYC).", "RPBE relaxation of whole layers, with the search for lower states, in the DFT code, 6 runs (9 to 11 atoms): 268 to 435 s each on 8 vCPUs (AMD EPYC).", "RPBE relaxation of whole layers from a shifted start, with no symmetry, in the DFT code, 5 runs (9 to 11 atoms): 140 to 381 s each on 8 vCPUs (AMD EPYC).", "r²SCAN+rVV10 single point of a clean slab, with the search for lower states, in the DFT code (8 atoms): 159 s on 16 vCPUs (AMD EPYC).", "r²SCAN+rVV10 states of a free atom in the DFT code (1 atoms): 31 s on 8 vCPUs (AMD EPYC).", "PBEsol single point of a clean slab, with the search for lower states, in the DFT code (8 atoms): 40 s on 16 vCPUs (AMD EPYC).", "PBEsol states of a free atom in the DFT code (1 atoms): 13 s on 8 vCPUs (AMD EPYC).", "rev-vdW-DF2 single point of a clean slab, with the search for lower states, in the DFT code (8 atoms): 49 s on 16 vCPUs (AMD EPYC).", "rev-vdW-DF2 states of a free atom in the DFT code (1 atoms): 30 s on 8 vCPUs (AMD EPYC).", "RPBE single point of a clean slab, with the search for lower states, in the DFT code (8 atoms): 95 s on 16 vCPUs (AMD EPYC).", "RPBE states of a free atom in the DFT code (1 atoms): 13 s on 8 vCPUs (AMD EPYC)."]}